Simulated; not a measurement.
{"material": "Fm-3m SnTe(110) on F-43m BN(110)", "family": "junctions of semiconductors and insulators", "design": {"substrate": "BN F-43m", "film": "SnTe", "fit": 1}, "method": "One abrupt interface between two stoichiometric slabs in vacuum, at 0 K, with the film strained to the substrate. Indices are on the axes of each space group's standard setting. Each crystal was relaxed beforehand in r²SCAN+rVV10 in VASP. The learned potential PET-MAD ranked its faces and endings, and with D3 chose the arrangement, and but for magnetic metals and some other magnets set the film's thinning and inner displacements and each slab's far face, which DFT holds as they are. r²SCAN+rVV10 in our DFT code (PAW, 480 eV, dipole correction) relaxed up to 6 Å on each side of the interface, and the same atoms of each slab alone, for up to three pairs of endings. The values are those of the pair with the highest work of separation less the cost of its two cuts, which is the potential's less what the bare slabs gain in DFT. Band edges are those of the unstrained bulk crystals in HSE06, plus any spin–orbit shift, lined up by the atoms' potentials in each slab's middle, and followed to the interface along any field there. The spin–orbit shifts of SnTe are HSE06's own, on that build. They're how far the whole zone's edges move, against the mean potential, when the coupling is turned on.", "check_against_measurements": {"summary": "The valence offsets were compared with published measurements on 103 pairs, whatever face was measured, and the conduction offsets on 40, many of them derived from measured gaps. They were 0.91 and 0.93 eV off (root mean square). Half of the valence offsets were within 0.38 eV, but 19 missed by over 1 eV, and the worst by 3.9 eV. Sorted afterwards, those with a face that is said to be made neutral by a partly filled plane, or with a warning of a field, did no better than predicting no change, and those with a gap of over 6 eV were about 1.2 eV off. The work and the dipole are unchecked. About a fifth of the library was added after this comparison: most of its magnets, ordered alloys and semimetals, every crystal of over 24 atoms, and those with Pr, Nd or a noble gas.", "properties": {"valence offset": {"bar": "missed, with a mean error in a change of 0.92 eV, against a bar of 0.35 and 1.76 for predicting no change", "least_change_taken_as_resolved": "0.95 eV"}, "conduction offset": {"bar": "missed, with a mean error in a change of 0.70 eV, against a bar of 0.35 and 1.42 for predicting no change", "least_change_taken_as_resolved": "0.95 eV"}}}, "known_limit": "Our DFT code often warns that a k-mesh, which is shifted off Γ, lacks the crystal's symmetry. For 107 bulk crystals with that warning, the HSE06 gaps were within 0.1 eV of VASP's. Its effect on the slabs is untested.", "warnings": ["Nothing tests how far the two crystals would react in time, or whether this interface could be grown. Other faces, endings or oxygen contents can give very different values."], "caution": "Some of these results are doubtful; see the notes after them.", "substrate": {"formula": "BN", "space_group": "F-43m", "lattice_lengths_A": [3.611, 3.611, 3.611], "face": "(110)", "cells_in_the_ending": 1, "outer_planes_before_relaxing": "BN, BN at 1.3 Å, BN at 2.6 Å", "on_the_relaxed_bare_face": "each element's outermost atom lies at a depth of 0.0 Å for N and 0.2 Å for B", "hse06_gap_eV": 5.79, "r2scan_rvv10_gap_without_spin_orbit_coupling_eV": 4.96, "spin_orbit_coupling_included": false, "bare_ionisation_energy_eV": 7.97, "bare_electron_affinity_eV": 2.17}, "film": {"formula": "SnTe", "space_group": "Fm-3m", "lattice_lengths_A": [6.337, 6.337, 6.337], "face": "(110)", "cells_in_the_ending": 1, "outer_planes_before_relaxing": "SnTe, SnTe at 2.2 Å", "on_the_relaxed_bare_face": "each element's outermost atom lies at a depth of 0.0 Å for Te and 0.2 Å for Sn", "note": "The lattice lengths are the unstrained crystal's, and the bare levels the strained film's.", "hse06_gap_eV": null, "r2scan_rvv10_gap_without_spin_orbit_coupling_eV": 0.06, "spin_orbit_coupling_included": true, "bare_ionisation_energy_eV": null, "bare_electron_affinity_eV": null}, "fit": "1 cell of SnTe(110) on 3 of BN(110), with [1-10] along [1-1-2], in 27.7 Å² and 86 atoms; the film is strained by −1.3% and −1.3% in the plane and +1.1% along its normal", "values": {"valence_offset_eV": null, "conduction_offset_eV": null, "work_of_separation_J_per_m2": 0.36, "shortest_distance_across_A": 3.09, "interface_dipole_eV": -0.16, "alignment": null}, "standard_errors": {}, "definitions": {"valence_offset_eV": "The film's valence edge less the substrate's.", "conduction_offset_eV": "The film's conduction edge less the substrate's.", "work_of_separation_J_per_m2": "The energy to part the interface into two relaxed slabs, with the film still strained.", "shortest_distance_across_A": "The shortest distance between an atom of the substrate and one of the film.", "interface_dipole_eV": "How far joining raises the film's levels against the substrate's, from where a common vacuum level puts them."}, "search": ["the learned potential PET-MAD, with D3's dispersion, relaxed 32 placings, and has a work of separation of 0.43 J/m² for this one", "BN ends, before relaxing and in one cell of its face, in BN, BN at 1.3 Å, BN at 2.6 Å", "SnTe ends, before relaxing and in one cell of its face, in SnTe, SnTe at 2.2 Å"], "other_endings": [], "bonding": "shortest distance across 3.09 Å (Te–B, the film's atom first); contacts within 1.17 times their covalent radii and 0.7 Å of both atoms' shortest: none", "structure": {"cell_A": [[2.553, 3.611, 0.0], [-5.106, 3.611, 0.0], [0.0, 0.0, 50.4]], "symbols": "B N B N B N B N B N B N B N B N B N B N B N B N B N B N B N B N B N B N B N B N B N B N B N B N B N B N B N B N B N B N B N B N B N Sn Te Sn Te Sn Te Sn Te Sn Te Sn Te Sn Te Sn Te Sn Te Sn Te", "substrate_atoms": 66, "positions_from_the_learned_potential_A": [[-2.55, 7.03, 7.45], [-3.83, 2.76, 7.23], [-1.28, 5.41, 8.45], [-2.55, 4.53, 8.47], [-2.55, 3.61, 9.8], [-1.28, 6.32, 9.78], [-1.28, 5.42, 11.05], [-2.55, 4.51, 11.05], [-2.55, 7.22, 12.32], [-1.28, 6.32, 12.32], [-1.28, 5.42, 13.6], [-2.55, 4.51, 13.6], [-2.55, 3.61, 14.88], [-3.83, 2.71, 14.88], [-1.28, 5.42, 16.15], [-2.55, 4.51, 16.15], [-2.55, 3.61, 17.4], [-3.83, 2.71, 17.43], [-1.28, 5.42, 18.73], [-2.55, 4.54, 18.74], [-2.55, 3.44, 19.77], [-3.83, 2.77, 19.98], [-0.0, 3.42, 7.45], [1.28, 2.76, 7.23], [-3.83, 5.41, 8.45], [-0.0, 0.92, 8.47], [-2.55, 7.22, 9.8], [1.28, 2.71, 9.78], [-3.83, 5.42, 11.05], [0.0, 0.9, 11.05], [0.0, 3.61, 12.32], [1.28, 2.71, 12.32], [-3.83, 5.42, 13.6], [0.0, 0.9, 13.6], [-5.11, 3.61, 14.88], [1.28, 2.71, 14.88], [-3.83, 5.42, 16.15], [0.0, 0.9, 16.15], [-2.55, 7.22, 17.4], [1.28, 2.71, 17.43], [-3.83, 5.41, 18.73], [0.0, 0.93, 18.73], [-2.55, 7.04, 19.75], [1.27, 2.78, 19.98], [-2.55, 3.42, 7.45], [-1.28, 2.76, 7.23], [-1.28, 1.8, 8.45], [-0.0, 4.53, 8.47], [0.0, 3.61, 9.8], [-1.28, 2.71, 9.78], [-1.28, 1.81, 11.05], [0.0, 4.51, 11.05], [-2.55, 3.61, 12.32], [-1.28, 2.71, 12.32], [-1.28, 1.81, 13.6], [0.0, 4.51, 13.6], [0.0, 3.61, 14.88], [-1.28, 2.71, 14.88], [-1.28, 1.81, 16.15], [0.0, 4.51, 16.15], [-0.0, 3.61, 17.4], [-1.28, 2.71, 17.43], [-1.28, 1.81, 18.73], [-0.0, 4.54, 18.73], [-0.0, 3.44, 19.73], [-1.27, 2.77, 19.97], [-1.19, 6.13, 43.08], [1.38, 4.32, 43.17], [0.1, 2.52, 41.13], [-2.46, 4.32, 41.04], [-1.18, 6.12, 38.64], [1.37, 4.32, 38.64], [0.1, 2.51, 36.38], [-2.46, 4.32, 36.38], [-1.18, 6.12, 34.11], [1.37, 4.32, 34.11], [0.1, 2.51, 31.84], [-2.46, 4.32, 31.84], [-1.18, 6.12, 29.58], [1.37, 4.32, 29.58], [0.13, 2.49, 27.38], [-2.46, 4.33, 27.43], [-1.15, 6.14, 24.9], [1.35, 4.33, 25.01], [0.2, 2.44, 22.87], [-2.48, 4.37, 22.9]], "relaxed_positions_A": [[-2.55, 7.03, 7.45], [-3.83, 2.76, 7.23], [-1.28, 5.41, 8.45], [-2.55, 4.53, 8.47], [-2.55, 3.61, 9.8], [-1.28, 6.32, 9.78], [-1.28, 5.42, 11.05], [-2.55, 4.51, 11.05], [-2.55, 7.22, 12.32], [-1.28, 6.32, 12.32], [-1.28, 5.42, 13.6], [-2.55, 4.51, 13.6], [-2.55, 3.61, 14.88], [-3.83, 2.71, 14.88], [-1.28, 5.42, 16.15], [-2.55, 4.51, 16.15], [-2.56, 3.6, 17.42], [-3.83, 2.7, 17.43], [-1.28, 5.4, 18.76], [-2.56, 4.52, 18.74], [-2.55, 3.44, 19.83], [-3.84, 2.75, 19.96], [-0.0, 3.42, 7.45], [1.28, 2.76, 7.23], [-3.83, 5.41, 8.45], [-0.0, 0.92, 8.47], [-2.55, 7.22, 9.8], [1.28, 2.71, 9.78], [-3.83, 5.42, 11.05], [0.0, 0.9, 11.05], [0.0, 3.61, 12.32], [1.28, 2.71, 12.32], [-3.83, 5.42, 13.6], [0.0, 0.9, 13.6], [-5.11, 3.61, 14.88], [1.28, 2.71, 14.88], [-3.83, 5.42, 16.15], [0.0, 0.9, 16.15], [-2.55, 7.21, 17.41], [1.28, 2.7, 17.43], [-3.83, 5.39, 18.75], [0.0, 0.91, 18.73], [-2.55, 7.03, 19.75], [1.27, 2.77, 19.97], [-2.55, 3.42, 7.45], [-1.28, 2.76, 7.23], [-1.28, 1.8, 8.45], [-0.0, 4.53, 8.47], [0.0, 3.61, 9.8], [-1.28, 2.71, 9.78], [-1.28, 1.81, 11.05], [0.0, 4.51, 11.05], [-2.55, 3.61, 12.32], [-1.28, 2.71, 12.32], [-1.28, 1.81, 13.6], [0.0, 4.51, 13.6], [0.0, 3.61, 14.88], [-1.28, 2.71, 14.88], [-1.28, 1.81, 16.15], [0.0, 4.51, 16.15], [-0.0, 3.6, 17.41], [-1.28, 2.7, 17.43], [-1.28, 1.79, 18.75], [-0.0, 4.52, 18.73], [-0.01, 3.43, 19.75], [-1.27, 2.74, 19.97], [-1.23, 6.13, 43.05], [1.33, 4.32, 43.14], [0.05, 2.52, 41.09], [-2.5, 4.32, 41.01], [-1.22, 6.12, 38.61], [1.33, 4.32, 38.61], [0.05, 2.51, 36.34], [-2.5, 4.32, 36.34], [-1.22, 6.12, 34.08], [1.33, 4.32, 34.08], [0.05, 2.51, 31.81], [-2.5, 4.32, 31.81], [-1.22, 6.12, 29.55], [1.33, 4.32, 29.55], [0.14, 2.45, 27.4], [-2.5, 4.32, 27.33], [-1.15, 6.12, 24.86], [1.34, 4.3, 24.99], [0.2, 2.39, 22.93], [-2.48, 4.34, 22.78]], "largest_force_eV_per_A": 0.149}, "notes_on_the_results": {"warnings": ["Over the whole zone, and with spin–orbit coupling, HSE06 leaves SnTe next to no gap, so it has no band edges to line up."], "why_null": "Values of hse06_gap_eV, bare_ionisation_energy_eV, bare_electron_affinity_eV, valence_offset_eV, conduction_offset_eV and alignment that aren't known to be sound are left out."}, "run_times": ["structure search with the learned potential PET-MAD and D3 (86 atoms): 291 s on 16 vCPUs (AMD EPYC).", "r²SCAN+rVV10 potentials and edges of a bulk crystal in our DFT code, 2 runs (2 atoms): 4 to 5 s each on 16 vCPUs (AMD EPYC).", "HSE06 band edges of a bulk crystal in our DFT code, 2 runs (2 atoms): 4 to 6 s each on 16 vCPUs (AMD EPYC).", "r²SCAN+rVV10 relaxation of a slab in our DFT code, 3 runs (20 to 86 atoms): 55 to 406 s each on 16 vCPUs (AMD EPYC, Intel Xeon).", "r²SCAN+rVV10 single point of a slab in our DFT code, 3 runs (20 to 86 atoms): 18 to 83 s each on 16 vCPUs (AMD EPYC, Intel Xeon).", "HSE06 band edges of BN, at listed points and over the zone, in our DFT code (2 atoms): 7 s on 16 vCPUs (AMD EPYC).", "HSE06 band edges of SnTe, at listed points and over the zone, in our DFT code (2 atoms): 7 s on 16 vCPUs (AMD EPYC).", "HSE06 band edges of SnTe over the zone, without and with spin–orbit coupling, each started from r²SCAN, in our DFT code (2 atoms): 16 s on 16 vCPUs (Intel Xeon)."]}